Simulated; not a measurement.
{"series": "On bare CuO(111), a reagent converts the oxide: one Cu atom leaves with F ligands, and the rest of the reagent stays", "what_changes": "the reagent", "about": "These values are gathered from the members' own records, and the series may have further members that aren't given here. A pair of members is compared in the methods that have both. The methods disagree on it if two put it in opposite orders, each by more than any stated margin, and it's otherwise too close to tell if one is within that margin. Signs are counted likewise. A percentage is null where the mean size is within the margin. Agreement between methods doesn't show that they're right.", "quantities": [{"quantity": "the energy of the conversion, in eV", "methods_and_checks": ["A model of a step in thermal atomic layer etching. Materials and reagents are varied systematically, so this pair needn't be a known or workable etch. Each value is the energy of its equation's right side less the left, so a large positive one is a very unfavourable step. What isn't in square brackets is a gas. Each gas is the one written molecule, though some would condense or form dimers, as those of Al and Ga do strongly. A conversion counts from the free reagent and the bare surface, so it includes the binding of all that stays. The merely adsorbed reagent may lie far lower, so a negative value doesn't show that the oxide is etched. Plane-wave PAW DFT, with no zero-point terms. Learned potentials proposed the structures, r²SCAN+rVV10 converged them, and any other method is a single point on those. RPBE has no dispersion term, so can put a state that dispersion binds, as it does a large adsorbed molecule, far too high. This sort of step hasn't been checked against measurements on surfaces. With two or more ligands on the atom, one search alone can miss a far lower form. "], "members": [{"member": "BF₃", "note": "[surface] + BF₃ → [converted surface, 1 F] + CuF₂. RPBE and rev-vdW-DF2 are less sure here. Its own record lists a doubt.", "r²SCAN+rVV10": 2.74, "HSE06-D3(BJ)": 2.29, "rev-vdW-DF2": 3.15, "RPBE": 2.58}, {"member": "NbF₅", "note": "[surface] + NbF₅ → [converted surface, 3 F] + CuF₂. In the converted surface, 1 of the surface's own O has changed site. That state's energy includes this, on which the methods can differ much. RPBE and rev-vdW-DF2 are less sure here. Its own record lists a doubt.", "r²SCAN+rVV10": 0.93, "HSE06-D3(BJ)": 0.35, "rev-vdW-DF2": 1.91, "RPBE": 2.22}, {"member": "TiF₄", "note": "[surface] + TiF₄ → [converted surface, 2 F] + CuF₂. RPBE and rev-vdW-DF2 are less sure here. Its own record lists a doubt.", "r²SCAN+rVV10": 1.38, "HSE06-D3(BJ)": 0.95, "rev-vdW-DF2": 2.1, "RPBE": 2.3}, {"member": "WF₆", "note": "[surface] + WF₆ → [converted surface, 4 F] + CuF₂. In the converted surface, 2 of the surface's own O have changed site. That state's energy includes this, on which the methods can differ much. RPBE and rev-vdW-DF2 are less sure here. Its own record lists a doubt.", "r²SCAN+rVV10": 0.57, "HSE06-D3(BJ)": -0.44, "rev-vdW-DF2": 1.43, "RPBE": 0.97}], "agreement": {"margin": 0.03, "all methods but RPBE": {"on_each_member's_sign": {"agree": 3, "disagree": 1}, "on_each_pair's_order": {"agree": 6, "disagree": 0}}, "all methods": {"on_each_member's_sign": {"agree": 3, "disagree": 1}, "on_each_pair's_order": {"agree": 6, "disagree": 0}}, "HSE06-D3(BJ) against r²SCAN+rVV10": {"on_each_member's_sign": {"agree": 3, "disagree": 1}, "on_each_pair's_order": {"agree": 6, "disagree": 0}, "mean_difference": -0.618, "mean_absolute_difference_as_percent_of_the_mean_size": 44.0, "mean_absolute_difference_in_changes_between_members_as_percent_of_their_mean_size": 26.9}, "rev-vdW-DF2 against r²SCAN+rVV10": {"on_each_member's_sign": {"agree": 4, "disagree": 0}, "on_each_pair's_order": {"agree": 6, "disagree": 0}, "mean_difference": 0.742, "mean_absolute_difference_as_percent_of_the_mean_size": 52.8, "mean_absolute_difference_in_changes_between_members_as_percent_of_their_mean_size": 26.6}, "RPBE against r²SCAN+rVV10": {"on_each_member's_sign": {"agree": 4, "disagree": 0}, "on_each_pair's_order": {"agree": 6, "disagree": 0}, "mean_difference": 0.612, "mean_absolute_difference_as_percent_of_the_mean_size": 49.3, "mean_absolute_difference_in_changes_between_members_as_percent_of_their_mean_size": 70.0}}}]}